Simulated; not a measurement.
{"formula": "Ir4Au2B3", "space_group": "Amm2", "property": "orbital make-up of the electronic states", "method": {"name": "r²SCAN, with Löwdin's projections of the states", "program": "our DFT code", "known_error": "In our tests on 61 crystals, our DFT code and VASP agreed within 0.05 eV on a centre and 1 point on a share nine times in ten, but another choice of orbitals often changes a share by 10 to 60% of itself, and typically moves a centre by 0.1 eV, or by 0.3 for an early metal's d and 0.7 for a metal's p."}, "notes": ["Our DFT code projects the states on free atoms' orbitals, made orthogonal by Löwdin's method, and our own script averages over energy, so counts and shares are approximate.", "A shell's centre is the mean energy of the middle 80% of its filled states, over all its element's atoms, and its marks are the means around their 10% and 90% points. Its count includes its share of the bonds, so a formally empty shell has one too.", "Energies are from the Fermi level, and states are counted down to −12 eV, or −17 for B 2p. A shell may have gaps between its marks, so its centre is a mean and needn't be a level. Weight in a distant band can pull a mark far out, and the centre too.", "Densities of states are of both spins, and are converged to about 5%, except beside narrow peaks and in dips. Those at the Fermi level are averaged over about 0.1 eV, so beside a steep edge they take in its tail.", "The rest of the states lies in shells that aren't named, such as most elements' outer s, or in no orbital, as between the atoms. Most metals' empty p shells aren't projected on, so their neighbours' counts and shares take in part of that weight.", "These states are calculated without spin–orbit coupling, which would split Au 5d and Ir 5d."], "values": {"filled_shells": {"Ir 5d": {"electrons_per_atom": 7.8, "centre_eV": -3.76, "lower_mark_eV": -7.5, "upper_mark_eV": -0.9}, "Au 5d": {"electrons_per_atom": 9.7, "centre_eV": -4.25, "lower_mark_eV": -6.3, "upper_mark_eV": -2.0}, "B 2p": {"electrons_per_atom": 2.5, "centre_eV": -5.31, "lower_mark_eV": -8.7, "upper_mark_eV": -2.0}}, "states_at_the_fermi_level_per_eV_per_atom": 0.31, "mean_states_per_eV_per_atom_in_ranges_from_the_fermi_level": {"−1.5 to 0 eV": 0.62, "−0.3 to 0 eV": 0.34, "0 to 0.3 eV": 0.28, "0 to 1.5 eV": 0.28}, "shares_at_the_fermi_level_percent": {"Ir 5d": 66, "B 2p": 11, "Au 5d": 8, "the rest": 15}, "states_at_the_fermi_level_per_eV_per_atom_of_its_element": {"Ir 5d": 0.45, "Au 5d": 0.11, "B 2p": 0.11}}, "structure": {"cell": {"a": 2.811, "b": 2.838, "c": 28.406}, "sites": [["Ir", "2a", 0, 0, 0], ["Ir", "2a", 0, 0, 0.4112], ["Ir", "2b", 0.5, 0, 0.0903], ["Ir", "2b", 0.5, 0, 0.6811], ["Au", "2a", 0, 0, 0.2586], ["Au", "2b", 0.5, 0, 0.8343], ["B", "2a", 0, 0, 0.1517], ["B", "2a", 0, 0, 0.555], ["B", "2b", 0.5, 0, 0.9428]], "relaxed_in": "r²SCAN", "starting_structure": "a guess, made by putting other elements into another crystal's structure, and relaxing or resizing it with learned potentials"}, "ground_state": {"method": "r²SCAN", "program": "our DFT code", "energy_above_hull_meV_per_atom": 46, "magnetic_order": "none"}, "notes_on_the_results": {"notes": ["Within 1.5 eV of the Fermi level the density of states, per eV and atom and averaged over about 0.1 eV, is highest (0.78) at −1.00 eV. Within 1.5 eV of the Fermi level it is lowest (0.23) at +0.75 eV."]}, "run_times": {"this_property": ["Our DFT code, r²SCAN single point with density of states (9 atoms, 13×13×13 k-mesh, 23×23×23 k-mesh for the density of states): 1.8 min on 16 vCPUs (AMD EPYC)."]}}